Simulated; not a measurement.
{"property": "local vibrational modes of a defect", "host": "diamond", "formula": "C", "defect": "B on a site of C paired with O on a site of C", "symbol": "B_C–O_C", "charge": "-2", "space_group_of_the_host": "Fd-3m", "series": ["Local modes of B on a site of C paired with another defect, in diamond", "Local modes of B_C–O_C in diamond, by charge", "Local modes of B_C–O_C(-2) across hosts"], "method": "Every value is calculated by DFT, and not measured, in the plane-wave PAW program VASP 6.6.1, and is in the meta-GGA r²SCAN unless it's under another method's name. The cell has 96 sites, on the lattice of r²SCAN in our DFT code, with one mean-value k-point, a cutoff of 500 eV and the PAW files B_GW, C_GW_new and O_GW_new. Its charge has a uniform background, and its forces no correction for that. Each run began with a rough one in PBEsol, from neutral atoms, whose mismatch in charge can set off a BRMIX warning there. The form and spin that it starts from were the lowest at this charge in HSE06, in a search of many sites, shapes and spins in our DFT code, on an earlier build, in which this charge is stable for some Fermi levels. That leaves out states whose carrier spreads into the host's bands. Such a search misses a lower form in about 4% of cases. r²SCAN relaxed that start, and moved each light atom (O#2 and B#1) by ±0.02 Å along three axes. The other force constants began as the perfect supercell's in r²SCAN, with guessed springs for new bonds. Those that a local mode needs were then calculated, by further moves along it, until at least 95% of it lay along calculated moves. That analysis is by our own code. To compare methods, the screened hybrid HSE06 and the GGAs PBEsol and RPBE were each set to relax the defect in that cell, and to move one light atom there along its stiffest axis. All keep that one lattice. Each method's own would change its values. There is no dispersion term, spin–orbit coupling, temperature or zero-point expansion of the lattice.", "lab_check": "For modes of heavier atoms, r²SCAN passed a check against 45 measured lines in semiconductors, with none in an oxide. It found no mode for one. Its harmonic values of the rest were 2.0% off on average and 9% at worst, and its changes between defects in one host were 8% off, with the right sign in 269 of the 270 that were over 3%. HSE06 was about 2% off, and PBEsol and RPBE 3 to 4% too low. Over both H and heavier atoms, 45 isotope shifts were 4.6% off. Most of the measured lines were read in abstracts, reviews and tables, and no mode in a gap of the host's bands was among them.", "known_error": "In 95 defects in oxides, nitrides and other crystals with wide gaps, a cell of about twice this size changed local modes by 0.5% on average and 2.6% at most, but for one that relaxed otherwise. A 2×2×2 k-mesh changed those of about 120 defects by 0.2% on average and 3% at most. Harder PAW files at 950 eV changed 115 defects' modes by 0.5% on average and 7% at most. Moving every atom changed three defects' by at most 0.2%. A mode near a band's edge can count as local in one cell and not in another, and one can be missed if it's weakly localised, above all in a gap, or if it lies mostly on a displaced neighbour. Under 1,000 cm⁻¹ HSE06's values, which come from its forces, are now and then rough. ", "definitions": "A local mode here lies outside the perfect crystal's phonon bands (over 1% above their top, or in a gap and 2.5% clear of them), and has at least 30% of its kinetic energy on the light atoms and their neighbours. The defect's other atoms may have modes of their own, which are given apart, and only where they were calculated and lie over 2% above the bands. The point group is that of the atoms within about 3 Å of the defect, to 0.05 Å. Modes that it makes degenerate are given as one, at their mean, since the cell's shape and its k-points can split them, and can lower the point group too. Wavenumbers are harmonic unless they're called anharmonic, and are for each element's commonest isotope. Whether a mode shows in infrared absorption or Raman scattering isn't calculated. A light atom's force constants and own wavenumbers are with every other atom held, along its three principal axes, and aren't lines of a spectrum. Its quartiles are those of the wavenumbers among which its kinetic energy along that axis is shared once all atoms move. Inside the host's bands these are rough, since they rest mostly on the perfect crystal's force constants, and are no sharp lines. A small v is a vacancy.", "notes": ["In the search this charge was not stable in r²SCAN, so it may not occur in equilibrium."], "structure_in_r²SCAN": {"shape": "One B lies on a 4-fold site of C, with 1 O at 1.44 Å and 3 C at 1.56 to 1.61 Å. One O lies 0.40 Å from a 4-fold site of C, with 1 C at 1.34 Å and 1 B at 1.44 Å. Those two atoms are 1.44 Å apart.", "point_group": "C1", "atoms_Å": {"B#1": "0.000 0.000 0.000", "O#2": "-0.590 0.983 -0.880", "C#3": "0.044 1.772 -1.764", "C#4": "0.841 -0.950 -0.906", "C#5": "0.864 0.890 0.949", "C#6": "-0.997 -0.897 0.887", "C#7": "-2.012 1.899 0.180"}, "largest_force_left_eV/Å": 0.005}, "electrons_in_r²SCAN": {"net_spin_μB": 1, "moments_in_the_atoms'_spheres_μB": {"O#2": 0.12, "C#7": 0.42}, "least_gap_within_one_spin_at_the_k_point_eV": 0.87, "energies_of_other_net_spins_above_it_unrelaxed_eV": {"3 μB": 1.87}}, "top_of_the_host's_phonon_bands_in_r²SCAN": "1349 cm⁻¹, from the force constants of a perfect cell of 216 sites.", "local_modes": "In r²SCAN none was found about O#2 and B#1, whose motion is shared among the host's own modes, or only weakly localised.", "light_atoms_in_r²SCAN": [{"atom": "O#2", "neighbours_Å": {"C#3": 1.344, "B#1": 1.445}, "angle_between_them_°": 127, "principal_axes": [{"axis": "-0.20 -0.69 0.69", "force_constant_eV/Å²": 52.9, "own_wavenumber_cm⁻¹": 948, "quartiles_cm⁻¹": [430, 940, 1260]}, {"axis": "-0.98 0.19 -0.09", "force_constant_eV/Å²": 26.1, "own_wavenumber_cm⁻¹": 667, "quartiles_cm⁻¹": [430, 560, 770]}, {"axis": "0.07 0.70 0.72", "force_constant_eV/Å²": 10.3, "own_wavenumber_cm⁻¹": 418, "quartiles_cm⁻¹": [320, 320, 320]}]}, {"atom": "B#1", "neighbours_Å": {"O#2": 1.445, "C#4": 1.559, "C#5": 1.562, "C#6": 1.608}, "principal_axes": [{"axis": "-0.25 0.69 0.68", "force_constant_eV/Å²": 42.6, "own_wavenumber_cm⁻¹": 1026, "quartiles_cm⁻¹": [740, 1050, 1250]}, {"axis": "0.92 0.38 -0.05", "force_constant_eV/Å²": 38.9, "own_wavenumber_cm⁻¹": 980, "quartiles_cm⁻¹": [730, 990, 1180]}, {"axis": "0.30 -0.61 0.73", "force_constant_eV/Å²": 36.9, "own_wavenumber_cm⁻¹": 955, "quartiles_cm⁻¹": [790, 1000, 1090]}]}], "own_wavenumber_of_B#1_along_its_stiffest_axis": {"by_method_cm⁻¹": {"r²SCAN": 1026, "HSE06": 1034, "PBEsol": 1009, "RPBE": 1018}, "methods'_range_as_%_of_their_mean": 2.5}, "bonds_by_method_Å": {"O#2–C#3": {"r²SCAN": 1.344, "HSE06": 1.339, "PBEsol": 1.353, "RPBE": 1.357}, "B#1–O#2": {"r²SCAN": 1.445, "HSE06": 1.441, "PBEsol": 1.452, "RPBE": 1.455}}, "host_crystal": {"primitive_cell_Å": ["0.0000 1.7799 -1.7799", "-1.7799 -1.7799 0.0000", "0.0000 1.7799 1.7799"], "supercell_matrices": {"96 sites": [[2, 4, 4], [0, 4, 1], [-2, 0, 3]]}}, "run_times": ["r²SCAN relaxation, force constants and local modes, in VASP, in the small cell (96 atoms): 1,599 s on 16 vCPUs (AMD EPYC).", "HSE06 relaxation and displacements, in VASP, in the small cell (96 atoms): 1,126 s on 32 vCPUs (AMD EPYC).", "PBEsol relaxation and displacements, in VASP, in the small cell (96 atoms): 718 s on 16 vCPUs (Intel Xeon).", "RPBE relaxation and displacements, in VASP, in the small cell (96 atoms): 471 s on 16 vCPUs (AMD EPYC).", "r²SCAN single point at another spin, in VASP, in the small cell (96 atoms): 125 s on 16 vCPUs (AMD EPYC)."]}